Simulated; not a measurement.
{"material": "C2/c LuNbO₄(010) on I4₁/a CaWO₄(112)", "family": "junctions of semiconductors and insulators", "design": {"substrate": "CaWO4", "film": "LuNbO4", "fit": 1}, "method": "One abrupt interface between two stoichiometric slabs in vacuum, at 0 K, with the film strained to the substrate. Indices are on the axes of each space group's standard setting. Each crystal was relaxed beforehand in r²SCAN+rVV10 in VASP. The learned potential PET-MAD ranked its faces and endings, and with D3 chose the arrangement, and but for magnetic metals and some other magnets set the film's thinning and inner displacements and each slab's far face, which DFT holds as they are. r²SCAN+rVV10 in our DFT code (PAW, 480 eV, dipole correction) relaxed up to 6 Å on each side of the interface, and the same atoms of each slab alone, for up to three pairs of endings. The values are those of the pair with the highest work of separation less the cost of its two cuts, which is the potential's less what the bare slabs gain in DFT. Band edges are those of the unstrained bulk crystals in HSE06, plus any spin–orbit shift from r²SCAN in VASP, lined up by the atoms' potentials in each slab's middle, and followed to the interface along any field there.", "check_against_measurements": {"summary": "The valence offsets were compared with published measurements on 103 pairs, whatever face was measured, and the conduction offsets on 40, many of them derived from measured gaps. They were 0.91 and 0.93 eV off (root mean square). Half of the valence offsets were within 0.38 eV, but 19 missed by over 1 eV, and the worst by 3.9 eV. Sorted afterwards, those with a face that is said to be made neutral by a partly filled plane, or with a warning of a field, did no better than predicting no change, and those with a gap of over 6 eV were about 1.2 eV off. The work and the dipole are unchecked. About a fifth of the library was added after this comparison: most of its magnets, ordered alloys and semimetals, every crystal of over 24 atoms, and those with Pr, Nd or a noble gas.", "properties": {"valence offset": {"bar": "missed, with a mean error in a change of 0.92 eV, against a bar of 0.35 and 1.76 for predicting no change", "least_change_taken_as_resolved": "0.95 eV"}, "conduction offset": {"bar": "missed, with a mean error in a change of 0.70 eV, against a bar of 0.35 and 1.42 for predicting no change", "least_change_taken_as_resolved": "0.95 eV"}}}, "known_limit": "Where our DFT code holds a lanthanide's 4f shell in the core, it uses pslibrary's PAW files with an added f projector. That projector was set by agreement with VASP, so a repeat in VASP isn't wholly independent. Our DFT code often warns that a k-mesh, which is shifted off Γ, lacks the crystal's symmetry. For 107 bulk crystals with that warning, the HSE06 gaps were within 0.1 eV of VASP's. Its effect on the slabs is untested.", "warnings": ["The 4f electrons of Lu are held in the core, as for a trivalent atom, by pslibrary's PAW files with an added f projector that was set by agreement with VASP.", "Nothing tests how far the two crystals would react in time, or whether this interface could be grown. Other faces, endings or oxygen contents can give very different values."], "substrate": {"formula": "CaWO4", "space_group": "I4_1/a", "lattice_lengths_A": [5.222, 5.222, 11.258], "face": "(112)", "cells_in_the_ending": 1, "outer_planes_before_relaxing": "O, O₂ at 1.0 Å, Ca₂W₂O at 1.7 Å, O at 2.0 Å", "on_the_relaxed_bare_face": "each element's outermost atom lies at a depth of 0.0 Å for O, 1.7 Å for W and 1.8 Å for Ca", "hse06_gap_eV": 5.58, "r2scan_rvv10_gap_without_spin_orbit_coupling_eV": 4.54, "spin_orbit_coupling_included": true, "bare_ionisation_energy_eV": 8.58, "bare_electron_affinity_eV": 3.0}, "film": {"formula": "LuNbO4", "space_group": "C2/c", "lattice_lengths_A": [6.954, 10.71, 5.019], "face": "(010)", "cells_in_the_ending": 1, "outer_planes_before_relaxing": "O₂, LuNb at 1.0 Å, O₂ at 1.9 Å, O₂ at 2.6 Å", "on_the_relaxed_bare_face": "each element's outermost atom lies at a depth of 0.0 Å for O, 1.0 Å for Lu and 1.1 Å for Nb", "note": "The lattice lengths are the unstrained crystal's, and the bare levels the strained film's.", "hse06_gap_eV": 5.2, "r2scan_rvv10_gap_without_spin_orbit_coupling_eV": 4.1, "spin_orbit_coupling_included": true, "bare_ionisation_energy_eV": 8.7, "bare_electron_affinity_eV": 3.5}, "fit": "2 cells of LuNbO₄(010) on 1 of CaWO₄(112), with [100] along [11-1], in 49.7 Å² and 168 atoms; the film is strained by −0.1% and −3.8% in the plane and +1.6% along its normal", "values": {"valence_offset_eV": -0.05, "conduction_offset_eV": -0.43, "work_of_separation_J_per_m2": 0.96, "shortest_distance_across_A": 2.29, "interface_dipole_eV": 0.07, "alignment": "between types I and II, as the two valence edges are nearly level"}, "standard_errors": {}, "definitions": {"valence_offset_eV": "The film's valence edge less the substrate's.", "conduction_offset_eV": "The film's conduction edge less the substrate's.", "work_of_separation_J_per_m2": "The energy to part the interface into two relaxed slabs, with the film still strained.", "shortest_distance_across_A": "The shortest distance between an atom of the substrate and one of the film.", "interface_dipole_eV": "How far joining raises the film's levels against the substrate's, from where a common vacuum level puts them."}, "search": ["the learned potential PET-MAD, with D3's dispersion, relaxed 32 placings, and has a work of separation of 0.96 J/m² for this one", "CaWO₄ ends, before relaxing and in one cell of its face, in O, O₂ at 1.0 Å, Ca₂W₂O at 1.7 Å, O at 2.0 Å", "LuNbO₄ ends, before relaxing and in one cell of its face, in O₂, LuNb at 1.0 Å, O₂ at 1.9 Å, O₂ at 2.6 Å"], "other_endings": [], "bonding": "shortest distance across 2.29 Å (O–W, the film's atom first); contacts within 1.17 times their covalent radii and 0.7 Å of both atoms' shortest: O–W 2.0 per nm² at 2.29 Å, Lu–O 4.0 per nm² at 2.30–2.58 Å, O–Ca 6.0 per nm² at 2.39–2.59 Å, Nb–O 2.0 per nm² at 2.50 Å", "structure": {"cell_A": [[6.732, 0.0, 0.0], [0.0, 7.385, 0.0], [0.0, 0.0, 53.76]], "symbols": "O O O O Ca Ca W W O O O O O O O O Ca Ca W W O O O O O O O O Ca Ca W W O O O O O O O O Ca Ca W W O O O O O O O O Ca Ca W W O O O O O O O O Ca Ca W W O O O O O O Lu Nb O O O O Nb Lu O O O O Lu Nb O O O O Nb Lu O O O O Lu Nb O O O O Nb Lu O O O O Lu Nb O O O O Nb Lu O O O O Lu Nb O O O O Nb Lu O O O O Lu Nb O O O O Nb Lu O O O O Lu Nb O O O O Nb Lu O O O O Lu Nb O O O O Nb Lu O O", "substrate_atoms": 72, "positions_from_the_learned_potential_A": [[0.2, 5.69, 6.64], [3.91, 5.94, 7.56], [1.71, 0.4, 7.77], [4.32, 1.53, 7.95], [6.63, 1.7, 8.51], [3.49, 3.78, 8.47], [0.0, 5.48, 8.33], [3.35, 0.04, 8.34], [5.79, 3.94, 8.52], [1.61, 5.08, 9.04], [6.03, 6.97, 9.13], [2.0, 2.26, 9.71], [3.33, 7.13, 10.13], [5.97, 2.2, 10.68], [3.79, 4.06, 10.77], [6.37, 5.14, 11.21], [2.0, 5.55, 11.43], [5.35, 7.35, 11.45], [2.01, 1.85, 11.45], [5.38, 3.68, 11.49], [1.01, 0.39, 11.69], [3.62, 1.55, 12.16], [1.36, 3.3, 12.27], [4.03, 5.85, 12.81], [5.35, 3.38, 13.25], [1.3, 5.92, 13.77], [5.77, 0.31, 13.88], [1.65, 1.47, 14.3], [4.02, 1.85, 14.57], [0.66, 3.69, 14.57], [4.02, 5.54, 14.57], [0.66, 0.0, 14.57], [3.03, 4.07, 14.85], [5.65, 5.23, 15.26], [3.38, 7.01, 15.37], [6.06, 2.16, 15.89], [0.64, 7.07, 16.34], [3.33, 2.22, 16.86], [1.06, 4.0, 16.97], [3.67, 5.16, 17.38], [6.05, 5.54, 17.66], [2.68, 0.0, 17.66], [6.05, 1.85, 17.66], [2.68, 3.69, 17.66], [5.06, 0.38, 17.93], [0.94, 1.53, 18.35], [5.4, 3.32, 18.46], [1.35, 5.85, 18.98], [2.67, 3.38, 19.42], [5.36, 5.93, 19.98], [3.11, 0.32, 20.11], [5.7, 1.46, 20.54], [1.35, 1.85, 20.81], [4.69, 3.67, 20.72], [1.31, 5.54, 20.74], [4.72, 7.38, 20.81], [0.34, 4.06, 21.0], [2.92, 5.19, 21.42], [0.72, 6.99, 21.6], [3.36, 2.15, 22.16], [4.75, 7.02, 22.57], [0.59, 2.27, 23.11], [5.09, 4.19, 23.02], [0.87, 5.15, 23.69], [3.26, 5.5, 23.7], [0.1, 0.1, 23.95], [3.35, 1.83, 23.92], [6.57, 3.71, 23.87], [2.41, 0.3, 24.09], [5.09, 1.67, 24.4], [2.67, 3.35, 24.56], [6.11, 3.76, 25.61], [5.46, 3.76, 47.12], [1.66, 3.81, 47.12], [3.56, 3.78, 46.1], [0.2, 3.78, 46.04], [3.51, 1.83, 45.2], [0.26, 2.04, 45.2], [2.0, 3.89, 44.41], [5.12, 3.68, 44.41], [1.88, 5.63, 43.63], [1.88, 1.94, 43.38], [6.66, 2.26, 42.48], [3.84, 1.61, 42.48], [2.17, 3.48, 41.63], [1.59, 0.4, 41.63], [0.2, 3.78, 40.72], [3.57, 3.79, 40.46], [3.45, 5.52, 39.64], [3.68, 2.05, 39.65], [2.0, 0.2, 38.97], [1.77, 3.68, 38.97], [1.88, 1.94, 38.16], [1.88, 5.63, 37.9], [3.27, 2.24, 36.99], [3.86, 5.32, 36.99], [5.54, 3.48, 36.19], [1.59, 4.09, 36.19], [3.57, 3.78, 35.28], [0.2, 3.79, 35.02], [3.45, 1.83, 34.2], [0.31, 2.05, 34.21], [2.0, 3.89, 33.53], [5.14, 3.68, 33.53], [1.88, 5.63, 32.72], [1.88, 1.94, 32.46], [6.64, 2.24, 31.55], [3.86, 1.63, 31.55], [2.16, 3.45, 30.66], [1.59, 0.41, 30.74], [3.57, 0.1, 29.82], [3.59, 3.8, 29.54], [3.44, 5.53, 28.75], [3.7, 2.06, 28.77], [1.96, 0.14, 28.16], [1.82, 3.67, 27.89], [1.91, 1.85, 27.27], [1.91, 5.66, 27.1], [3.38, 1.56, 26.21], [3.83, 5.71, 26.01], [2.09, 0.07, 47.12], [5.03, 0.12, 47.12], [0.19, 0.09, 46.1], [3.56, 0.09, 46.04], [0.14, 5.52, 45.2], [3.62, 5.74, 45.2], [5.37, 0.19, 44.41], [1.76, 7.37, 44.41], [5.25, 1.94, 43.63], [5.25, 5.63, 43.38], [3.29, 5.96, 42.48], [0.47, 5.31, 42.48], [5.54, 7.17, 41.63], [4.96, 4.09, 41.63], [3.57, 0.09, 40.72], [0.2, 0.09, 40.46], [0.09, 1.83, 39.64], [0.31, 5.74, 39.65], [5.36, 3.89, 38.97], [5.14, 7.37, 38.97], [5.25, 5.63, 38.16], [5.25, 1.94, 37.9], [6.64, 5.94, 36.99], [0.49, 1.63, 36.99], [2.17, 7.17, 36.19], [4.96, 0.4, 36.19], [0.2, 0.09, 35.28], [3.57, 0.09, 35.02], [0.09, 5.52, 34.2], [3.68, 5.74, 34.21], [5.36, 0.2, 33.53], [1.77, 7.37, 33.53], [5.25, 1.94, 32.72], [5.25, 5.63, 32.46], [3.27, 5.94, 31.55], [0.49, 5.32, 31.55], [5.53, 7.14, 30.71], [4.97, 4.11, 30.72], [0.19, 3.78, 29.81], [0.2, 0.08, 29.56], [0.11, 1.84, 28.74], [0.31, 5.71, 28.75], [5.3, 3.93, 28.04], [5.18, 7.37, 28.01], [5.32, 5.67, 27.13], [5.36, 2.01, 26.94], [0.02, 6.22, 26.11], [0.58, 1.48, 26.09]], "relaxed_positions_A": [[0.2, 5.69, 6.64], [3.91, 5.94, 7.56], [1.71, 0.4, 7.77], [4.32, 1.53, 7.95], [6.63, 1.7, 8.51], [3.49, 3.78, 8.47], [0.0, 5.48, 8.33], [3.35, 0.04, 8.34], [5.79, 3.94, 8.52], [1.61, 5.08, 9.04], [6.03, 6.97, 9.13], [2.0, 2.26, 9.71], [3.33, 7.13, 10.13], [5.97, 2.2, 10.68], [3.79, 4.06, 10.77], [6.37, 5.14, 11.21], [2.0, 5.55, 11.43], [5.35, 7.35, 11.45], [2.01, 1.85, 11.45], [5.38, 3.68, 11.49], [1.01, 0.39, 11.69], [3.62, 1.55, 12.16], [1.36, 3.3, 12.27], [4.03, 5.85, 12.81], [5.35, 3.38, 13.25], [1.3, 5.92, 13.77], [5.77, 0.31, 13.88], [1.65, 1.47, 14.3], [4.02, 1.85, 14.57], [0.66, 3.69, 14.57], [4.02, 5.54, 14.57], [0.66, 0.0, 14.57], [3.03, 4.07, 14.85], [5.65, 5.23, 15.26], [3.38, 7.01, 15.37], [6.06, 2.16, 15.89], [0.64, 7.07, 16.34], [3.33, 2.22, 16.86], [1.06, 4.0, 16.97], [3.67, 5.16, 17.38], [6.05, 5.54, 17.66], [2.68, 0.0, 17.66], [6.05, 1.85, 17.66], [2.68, 3.69, 17.66], [5.06, 0.38, 17.93], [0.94, 1.53, 18.35], [5.4, 3.32, 18.46], [1.35, 5.85, 18.98], [2.67, 3.38, 19.42], [5.37, 5.93, 19.98], [3.1, 0.3, 20.11], [5.7, 1.46, 20.52], [1.35, 1.85, 20.81], [4.69, 3.67, 20.72], [1.31, 5.54, 20.74], [4.72, 7.37, 20.81], [0.35, 4.06, 21.01], [2.93, 5.2, 21.42], [0.71, 6.99, 21.59], [3.37, 2.14, 22.15], [4.74, 7.02, 22.56], [0.6, 2.27, 23.12], [5.09, 4.18, 23.02], [0.87, 5.15, 23.69], [3.26, 5.5, 23.7], [0.1, 0.1, 23.94], [3.36, 1.84, 23.92], [6.56, 3.71, 23.88], [2.42, 0.31, 24.08], [5.1, 1.67, 24.4], [2.68, 3.36, 24.56], [6.07, 3.77, 25.62], [5.47, 3.75, 47.05], [1.67, 3.8, 47.05], [3.57, 3.78, 46.03], [0.21, 3.78, 45.97], [3.52, 1.83, 45.13], [0.26, 2.04, 45.13], [2.01, 3.88, 44.34], [5.13, 3.68, 44.34], [1.89, 5.63, 43.56], [1.89, 1.93, 43.31], [6.67, 2.26, 42.41], [3.85, 1.61, 42.41], [2.18, 3.47, 41.56], [1.6, 0.4, 41.56], [0.21, 3.78, 40.65], [3.57, 3.78, 40.39], [3.46, 5.52, 39.57], [3.69, 2.04, 39.58], [2.01, 0.2, 38.9], [1.78, 3.67, 38.9], [1.89, 1.93, 38.09], [1.89, 5.63, 37.83], [3.28, 2.24, 36.92], [3.87, 5.32, 36.92], [5.55, 3.47, 36.12], [1.6, 4.09, 36.12], [3.58, 3.78, 35.21], [0.21, 3.78, 34.95], [3.46, 1.83, 34.13], [0.32, 2.04, 34.14], [2.01, 3.89, 33.46], [5.14, 3.67, 33.46], [1.89, 5.63, 32.65], [1.89, 1.93, 32.39], [6.65, 2.24, 31.48], [3.87, 1.63, 31.48], [2.15, 3.44, 30.63], [1.61, 0.41, 30.69], [3.59, 0.1, 29.77], [3.6, 3.79, 29.53], [3.45, 5.52, 28.73], [3.72, 2.05, 28.74], [1.98, 0.14, 28.13], [1.82, 3.67, 27.87], [1.93, 1.85, 27.24], [1.94, 5.65, 27.1], [3.41, 1.56, 26.2], [3.84, 5.71, 26.01], [2.1, 0.06, 47.05], [5.04, 0.11, 47.05], [0.2, 0.09, 46.03], [3.57, 0.09, 45.97], [0.15, 5.52, 45.13], [3.63, 5.73, 45.13], [5.38, 0.19, 44.34], [1.77, 7.37, 44.34], [5.26, 1.93, 43.56], [5.26, 5.63, 43.31], [3.3, 5.95, 42.41], [0.48, 5.3, 42.41], [5.55, 7.16, 41.56], [4.97, 4.09, 41.56], [3.58, 0.09, 40.65], [0.21, 0.09, 40.39], [0.1, 1.83, 39.57], [0.32, 5.73, 39.58], [5.37, 3.89, 38.9], [5.14, 7.37, 38.9], [5.26, 5.63, 38.09], [5.26, 1.93, 37.83], [6.65, 5.93, 36.92], [0.5, 1.63, 36.92], [2.18, 7.16, 36.12], [4.97, 0.4, 36.12], [0.21, 0.09, 35.21], [3.57, 0.09, 34.95], [0.1, 5.52, 34.13], [3.69, 5.73, 34.14], [5.37, 0.2, 33.46], [1.78, 7.37, 33.46], [5.26, 1.93, 32.65], [5.26, 5.63, 32.39], [3.28, 5.93, 31.48], [0.5, 5.32, 31.48], [5.53, 7.13, 30.67], [5.0, 4.1, 30.7], [0.2, 3.78, 29.76], [0.21, 0.08, 29.53], [0.12, 1.84, 28.71], [0.33, 5.7, 28.72], [5.32, 3.92, 28.04], [5.19, 7.37, 27.97], [5.35, 5.65, 27.1], [5.37, 2.02, 26.94], [0.07, 6.2, 26.09], [0.59, 1.5, 26.07]], "largest_force_eV_per_A": 0.043}, "run_times": ["structure search with the learned potential PET-MAD and D3 (168 atoms): 353 s on 16 vCPUs (AMD EPYC).", "r²SCAN+rVV10 potentials and edges of a bulk crystal in our DFT code (12 atoms): 8 s on 16 vCPUs (Intel Xeon).", "HSE06 band edges of a bulk crystal in our DFT code (12 atoms): 14 s on 16 vCPUs (AMD EPYC).", "r²SCAN+rVV10 potentials and edges of a bulk crystal in our DFT code (12 atoms): 8 s on 16 vCPUs (AMD EPYC).", "HSE06 band edges of a bulk crystal in our DFT code (12 atoms): 42 s on 16 vCPUs (AMD EPYC).", "r²SCAN+rVV10 relaxation of a slab in our DFT code, 2 runs (96 to 168 atoms): 279 to 1,308 s each on 16 vCPUs (AMD EPYC).", "r²SCAN+rVV10 single point of a slab in our DFT code, 2 runs (96 to 168 atoms): 270 to 1,847 s each on 16 vCPUs (Intel Xeon).", "r²SCAN+rVV10 relaxation of a slab in our DFT code (72 atoms): 54 s on 16 vCPUs (Intel Xeon).", "r²SCAN+rVV10 single point of a slab in our DFT code (72 atoms): 120 s on 16 vCPUs (Intel Xeon)."]}